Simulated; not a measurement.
{"formula": "Zr3Mn2Rh", "space_group": "P4/mmm", "property": "magnetic ground state among collinear orders", "method": {"name": "r²SCAN", "program": "dft", "known_error": "On metals of V to Ni other than oxides and halides in our tests, it told rightly whether a magnet has a net moment or is an antiferromagnet in 82 of 96, made strong magnets' net moments 14% too large on average, and gave moments to 13 of 22 that have no magnetic order. Its competing phases and elements may have used any of our builds. Put on one zero, their energies agreed within 0.13 meV per atom in nine of ten, but about one magnetic run in fifty ended in another state."}, "notes": ["The moments are spins alone, and a site's is that within a sphere whose radius is about 0.4 of its atom's shortest bond.", "A label such as Zr1 counts that element's sites, in the structure's order.", "Plain r²SCAN's moments in the antiferromagnetic metals that we tested were about right where the measured ones are large, but 1 to 2 μB too high where those are about 2 μB or less. Plain r²SCAN also gives moments, small or large, to many metals that have no magnetic order.", "r²SCAN's large moments on Mn made several metals' volumes over 5% too large in our tests."], "caution": "Some of these results are doubtful; see the notes after them.", "values": {"magnetic_order": "antiferromagnetic", "kind_of_order_is_decided_in_this_method": false, "net_moment_μB_per_formula_unit": 0.0, "site_moments_μB": {"Zr1": [0.64, -0.64], "Zr2": [0.41, -0.41], "Mn": [3.5, -3.5]}, "list_of_orders": [{"order": "the ground state's order (spins opposed in none of the Mn–Mn pairs at 3.25 Å, none at 3.69 Å and all at 6.75 Å)", "energy_meV_per_magnetic_atom": -1.7}, {"order": "parallel spins on Mn with Zr1 opposed", "energy_meV_per_magnetic_atom": 0}, {"order": "spins opposed in none of the Mn–Mn pairs at 3.25 Å, all at 3.69 Å and none at 6.75 Å", "energy_meV_per_magnetic_atom": 48}, {"order": "spins opposed in none of the Mn–Mn pairs at 3.25 Å, all at 3.69 Å and all at 6.75 Å", "energy_meV_per_magnetic_atom": 70}, {"order": "spins opposed in all of the Mn–Mn pairs at 3.25 Å, all at 3.69 Å and none at 6.75 Å", "energy_meV_per_magnetic_atom": 370}]}, "structure": {"cell": {"a": 3.256, "c": 10.367}, "sites": [["Zr", "1a", 0, 0, 0], ["Zr", "2g", 0, 0, 0.3404], ["Mn", "2h", 0.5, 0.5, 0.1762], ["Rh", "1d", 0.5, 0.5, 0.5]], "relaxed_in": "r²SCAN", "starting_structure": "a guess, made by putting other elements into a known structure and scaling its cell"}, "ground_state": {"method": "r²SCAN", "program": "dft", "energy_above_hull_meV_per_atom": 88}, "notes_on_the_results": {"notes": ["By their coarse meshes of k-points, the list's energies can be several meV off.", "The magnetic order is undecided, since the lowest states are too close to rank with confidence. One of them has a net moment of 4.5 μB per formula unit, and the values are for another. Spins are parallel out to 6.51 Å, and opposed in all of the Mn–Mn pairs at 6.71 Å and in none at 7.28 Å. The spins form (001) layers 3.6 to 6.7 Å apart, two up and two down.", "This is the lowest state found from 19 collinear starts. The list's distances and energies, per Mn, are from rougher runs with fewer k-points, on the structure relaxed from parallel spins. With the two compared states relaxed and with the full k-points, this state lies 2.9 meV per Mn below the state whose large Mn spins are parallel. The list leaves out further states, from +136 up."]}}